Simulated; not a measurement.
{"formula": "Ra2SeS", "space_group": "R-3m", "property": "effective masses", "method": {"name": "r²SCAN+rVV10 without spin–orbit coupling or phonons, as the bare bands' conductivity masses, averaged over each edge's carriers at 300 K", "program": "The DFT code and BoltzTraP2 26.3.1", "known_error": "In our tests against HSE06 with spin–orbit coupling, r²SCAN's mean masses were 8% off for the electrons of 12 semiconductors and 13% off for the holes of nine, which were mostly too light."}, "notes": ["A carrier's mass is the harmonic mean over directions.", "The distance to the next band is the least at one k-point, among the states within 0.1 eV of the edge.", "Spin–orbit coupling on its heavy atoms can change the masses markedly.", "Spin–orbit coupling splits a degenerate valence top, and can make the holes' density-of-states mass lighter.", "Coordinates of k are in the reciprocal axes of the conventional cell.", "The remaining notes are on the crystal's structure and ground state.", "Nearly all the compounds of Ra from which the hull is built are copies of like elements' compounds, so a missing competing phase is likelier than usual.", "The gap in r²SCAN+rVV10 is typically 20 to 30% too narrow, by our tests.", "With spin–orbit coupling a gap in r²SCAN+rVV10 is usually too narrow, so it needn't be nearer the real one than the gap without."], "caution": "Some of these results are doubtful; see the notes after them.", "structure": {"cell": {"a": 4.732, "c": 23.197}, "sites": [["Ra", "6c", 0, 0, 0.2473], ["Se", "3a", 0, 0, 0], ["S", "3b", 0, 0, 0.5]], "relaxed_in": "r²SCAN+rVV10", "starting_structure": "a guess, made by putting other elements into another crystal's structure, with its cell estimated from like compounds, by learned potentials and a fit to DFT's volumes"}, "values": {"electron_mass_mₑ": 0.45, "electron_masses_by_direction_mₑ": {"in the ab plane": 0.44, "along c": 0.45}, "electron_density_of_states_mass_mₑ": 1.1, "effective_density_of_conduction_states_at_300_K_per_cm3": 2.8e+19, "conduction_bottom_at": "zone-boundary point k = (0, 0.5, 1)", "distance_to_the_next_conduction_band_eV": 2.63, "hole_mass_mₑ": 1.1, "hole_masses_by_direction_mₑ": {"in the ab plane": 1.1, "along c": 1.1}, "hole_density_of_states_mass_mₑ": 3.6, "effective_density_of_valence_states_at_300_K_per_cm3": 1.7e+20, "valence_top_at": "Γ", "distance_to_the_next_valence_band_eV": 0.0}, "ground_state": {"method": "r²SCAN+rVV10", "program": "dft", "energy_above_hull_meV_per_atom": 4, "magnetic_order": "none"}, "notes_on_the_results": {"notes": ["Two bands meet at the valence top, to within 5 meV.", "With spin–orbit coupling the valence top is at the zone-boundary point k = (0, 0.5, 1), so the holes' masses may differ from these."]}, "run_times": {"this_property": ["r²SCAN+rVV10 single point with band energies, 3 runs (4 atoms, 64 k-points): from 16 s (bands at 48 k-points) to 39 s (bands at 260 k-points) on 4 vCPUs (Intel Xeon), summing to 86 s.", "r²SCAN+rVV10 single point with band energies, 3 runs (4 atoms, 64 k-points): from 9 s (bands at 277 k-points) to 15 s (bands at 320 k-points) on 16 vCPUs (AMD EPYC), summing to 36 s.", "BoltzTraP2, band interpolation and Boltzmann transport (4 atoms, 4 bands, 815 irreducible k-points): 30 s on 4 vCPUs (Intel Xeon).", "Together these used 17 vCPU-minutes."]}}